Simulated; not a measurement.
{"film": "amorphous In–Ga–Zn oxide (In:Ga:Zn = 2:1:2)", "defect": "one H in an oxygen vacancy", "series": "Single H atoms in oxygen vacancies in amorphous In–Ga–Zn oxide (In:Ga:Zn = 2:1:2), from site to site", "method": "Plane-wave PAW DFT in our DFT code, at the one k-point (¼, ¼, ¼) and at the film's own fixed lattice. r²SCAN found the structures, with the middle of a smooth cutoff at 330 eV in the searches and then at 540 eV. HSE06, DD-PBE0 and HISS are single points at those structures, at 510 eV. DD-PBE0 has 1/ε∞ = 0.265 of exact exchange, by the film's calculated ε∞, and HISS is a double range-separated hybrid. An even number of electrons was relaxed without spin, and then tested for a lower magnetic state in r²SCAN, but in the hybrids only at saddles with a narrow gap. \"HSE06, relaxed\" is no single point, but has each structure converged again in HSE06. At each charge DFT relaxed starting structures about the site, and for a full shell that stayed there a learned potential proposed more. The lowest form at the site was taken, which needn't be the lowest in the cell. Where hops were searched, it then settled, step by step, into any lower minimum that it reaches with its electrons kept, either over less than 0.2 eV or, if that minimum is no hop away, by a way no higher than its lowest hop. Values are for the settled form unless they say otherwise. Only forms with the H on metal were searched, and a hydroxyl beside trapped electrons may lie lower. Further electrons count as the defect's if a metal within 4.2 Å of the H has a good share of them, so their trap may be a new bond beside it. Some starts at −1 moved metals or an O by 1 to 3 Å to make room for one, and how fast such a form arises is unknown. The learned potential followed up only the first round of those starts, and only where that gave a new or lower form. A hop moves an O or H by over 1.5 Å to another site, or changes what an H is bonded to. It keeps any trapped electrons at every minimum and saddle on its way, and in r²SCAN has a barrier back of at least 0.15 eV. Its barrier is r²SCAN's highest saddle over the start, with no zero-point energy or correction for images. Where it has several, those within 0.1 eV of that one were tested too, and some lower ones, as where its prefactor is large. Its rate adds the waiting time over any of them that lengthens the wait by a quarter or more in some method. An untested one may still be the slowest. A rate is along that one way, and counts no time in any minimum but the start. A hop's end may fall further. A single hop may be undone, so these aren't the activation energies of diffusion. Climbing-image nudged elastic bands (NEBs) ran towards the likeliest neighbouring minima. A saddle was sought at each hump, and any that converged was relaxed down both sides, until saddles, or NEBs with no hump, joined the two ends, or a few rounds had run. The lowest hops found are given, with each sort of end in turn. Rates are from harmonic transition-state theory with quantum modes and no thermal expansion, times Skodje and Truhlar's tunnelling factor for a parabolic barrier. A prefactor is one saddle's rate divided by exp(−barrier/kT), so it includes the zero-point energy, which the barrier leaves out. Every method's rate has r²SCAN's prefactor, in which any other mode within 15 cm⁻¹ of zero counts as 15. The modes are the whole cell's, at the lower cutoff. Structures and charges are r²SCAN's. In, Ga and Zn count as bonded to O within 2.65, 2.35 and 2.5 Å, and to H within 2.45, 2.2 and 2.25. A bond to O is broken or made if it passes that by 0.15 Å on both sides. Coordinates are in Å from the O, the vacant site, the H or the middle of two H.", "film's_making": "The film is modelled by 7 cubic, periodic and stoichiometric cells of 161 atoms, with no surface and no hydrogen of their own. A learned potential cooled each from a melt, at 10 K/ps from 1,900 to 700 K, at no pressure. 1 more of this film's cells was dropped for beginning to crystallise. r²SCAN relaxed the cells to zero pressure, though a cube keeps a shear stress of about 1 GPa, and aged them: it put a vacancy (neutral, and +2) or a proton at each O, or a hydride beside each metal atom, relaxed, undid that and relaxed again, and kept any form that was over 0.04 eV lower with no O–O or metal–metal bond. A wider search can still find lower ones. A sputtered or ALD film isn't made so, and its structure may differ.", "known_errors": "At 34 sites r²SCAN's search was repeated with twice the effort and another seed. Of their 50 lowest barriers, 37 stayed within 0.05 eV. The rest moved by a median of 24%, and three several-fold, mostly as the defect began in another form. At the full cutoff and with opposite finite differences, 12 hops' r²SCAN prefactors moved by 0.08 of a decade (root mean square; 20%), but the harmonic approximation itself wasn't tested. Converged again in cells eight times as large, in r²SCAN at the lower cutoff, 61 barriers moved by 0.10 eV (root mean square; 12% of their mean), and most where the defect rearranges the film widely. Nine more had saddles whose filled level lay over r²SCAN's conduction edge or within 0.3 eV of it, and at least four of those ionised. Even with their electrons kept at the defect, the nine fell by 25% on average (17% in HSE06 at those structures), and two by over 75%. At the same structures, 31 r²SCAN barriers differed in VASP by 0.05 eV (root mean square; 6%). Against the RPA at the same structures, 36 barriers of defects with H were on average 12% lower in r²SCAN, and 7 to 8% in HSE06 and DD-PBE0, while HISS's scattered by 12%. For 24 of bare vacancies, the root mean square difference was 5% in HSE06 and DD-PBE0, 10% in r²SCAN and 14% in HISS.", "lab_check": "We found no measured barrier or rate that is known to be this defect's, so these values are unchecked. Models of films' anneals and transistors' drift that were built on like calculations have missed their tests against measurements.", "cell": {"atoms": "In28 Ga14 Zn28 O91", "side_Å": 12.74, "film's_density_g/cm³": 6.03}, "site": "cell 1, site 77 (In3), an O that was chosen at random, apart from its cell's others", "charges": [{"charge": "+1", "start": {"vacant_O_site_in_the_perfect_film": {"its_metals_(and_how_many_O_each_has)": "In at 2.07 Å (5 O), In at 2.09 Å (5 O), In at 2.20 Å (6 O)", "Bader_charge_e": -1.28, "electron's_potential_energy_over_the_mean_at_O_eV": 0.34}, "hydrogen_is": "H on metal", "hydrogen": [{"nearest_O_Å": 2.755, "its_metals": "In at 1.83 Å (4 O), In at 2.10 Å (4 O)", "Bader_charge_e": -0.46}]}, "search": "36 relaxations at neighbouring places, 24 NEBs and 29 saddles", "hops": [{"hop": "from H on metal to a hydroxyl", "saddles_on_the_way": 1, "H_moves_Å": [3.91], "film's_change": {"furthest_move": "In by 0.34 Å"}, "saddle": {"its_unstable_mode_moves_most": "H", "hydrogen": [{"nearest_O_Å": 1.446, "next_O_Å": 2.59, "between_those_O_Å": 2.71, "nearest_O's_metals": "In at 2.14 Å (6 O), In at 2.14 Å (5 O)", "its_metals": "In at 2.17 Å (4 O), In at 2.23 Å (4 O)", "Bader_charge_e": -0.05}], "atoms_within_3.5_Å_of_the_moving_H_xyz": "H 0.00 0.00 0.00; O 0.57 -0.02 -1.33; In -1.24 0.53 1.71; In 2.04 -0.12 0.89; In -1.46 0.02 -2.01; O 1.81 1.85 0.19; O -1.61 -1.90 -1.08; Ga 0.46 2.54 -0.94; O 1.96 -1.99 -0.03; O -1.22 2.05 -1.52; In 0.12 -2.99 -0.02; In 1.95 -1.36 -2.25; O -3.08 -0.42 1.37", "imaginary_wavenumber_cm⁻¹": 1373}, "end": {"hydrogen_is": "a hydroxyl", "hydrogen": [{"nearest_O_Å": 0.977, "next_O_Å": 1.94, "between_those_O_Å": 2.88, "nearest_O's_metals": "In at 2.12 Å (6 O), In at 2.20 Å (5 O), Zn at 2.30 Å (5 O)", "Bader_charge_e": 0.6}], "trapped_electrons": {"of_the_highest_filled_level": "In with 4 O has 24% (and gains 0.67 e), In with 4 O has 14% (and gains 0.40 e)", "closest_of_those_metals": "In–In at 3.11 Å, against 3.62 in the perfect film"}}, "end_over_the_start_eV": {"r²SCAN": -0.25, "HSE06": -0.32, "DD-PBE0": -0.3, "HISS": -0.2, "HSE06, relaxed": -0.32}, "barrier_eV": {"r²SCAN": 1.27, "HSE06": 1.34, "DD-PBE0": 1.37, "HISS": 1.6, "HSE06, relaxed": 1.34}, "barrier's_range_across_methods": {"eV": 0.33, "percent_of_their_mean": 24}, "zero-point_change_eV": -0.08, "rates": {"100 °C": {"prefactor_THz": 1100.0, "log10_of_the_rate_per_second": {"r²SCAN": -2.1, "HSE06": -3.0, "DD-PBE0": -3.4, "HISS": -6.5, "HSE06, relaxed": -3.0}, "range_in_decades": 4.5, "H's_rate_over_D's": 4.7}, "250 °C": {"prefactor_THz": 280.0, "log10_of_the_rate_per_second": {"r²SCAN": 2.2, "HSE06": 1.6, "DD-PBE0": 1.3, "HISS": -0.9, "HSE06, relaxed": 1.6}, "range_in_decades": 3.2, "H's_rate_over_D's": 2.2}, "400 °C": {"prefactor_THz": 180.0, "log10_of_the_rate_per_second": {"r²SCAN": 4.8, "HSE06": 4.2, "DD-PBE0": 4.0, "HISS": 2.3, "HSE06, relaxed": 4.3}, "range_in_decades": 2.5, "H's_rate_over_D's": 1.8}}}, {"hop": "from H on metal to a hydroxyl", "saddles_on_the_way": 1, "H_moves_Å": [2.46], "film's_change": {"furthest_move": "O by 0.49 Å", "bonds_broken": "1 Zn–O"}, "saddle": {"its_unstable_mode_moves_most": "H", "hydrogen": [{"nearest_O_Å": 1.332, "next_O_Å": 2.96, "between_those_O_Å": 3.28, "nearest_O's_metals": "Ga at 1.92 Å (4 O), In at 2.14 Å (4 O), In at 2.31 Å (6 O)", "its_metals": "In at 2.01 Å (4 O), In at 2.21 Å (4 O)", "Bader_charge_e": 0.05}], "atoms_within_3.5_Å_of_the_moving_H_xyz": "H 0.00 0.00 0.00; O 1.08 0.56 -0.55; In -1.62 -0.59 1.04; In 1.75 -1.35 0.15; Ga 0.08 1.43 -1.93; Zn 0.97 0.79 2.56; O 1.59 -1.10 2.23; O -1.62 0.93 -2.32; O -0.98 0.47 2.85; O -0.16 3.00 -0.90; O -2.65 1.44 0.90; In 2.15 2.50 0.11; O 0.99 2.56 1.87; O 0.34 -0.90 -3.18", "imaginary_wavenumber_cm⁻¹": 1279}, "end": {"hydrogen_is": "a hydroxyl", "hydrogen": [{"nearest_O_Å": 0.981, "next_O_Å": 2.15, "between_those_O_Å": 2.83, "nearest_O's_metals": "Ga at 1.95 Å (4 O), In at 2.31 Å (4 O), In at 2.33 Å (5 O)", "Bader_charge_e": 0.58}], "trapped_electrons": {"of_the_highest_filled_level": "In with 4 O has 21% (and gains 0.63 e), In with 4 O has 15% (and gains 0.46 e)", "closest_of_those_metals": "In–In at 3.09 Å, against 3.62 in the perfect film"}}, "end_over_the_start_eV": {"r²SCAN": 0.71, "HSE06": 0.71, "DD-PBE0": 0.74, "HISS": 0.97, "HSE06, relaxed": 0.7}, "barrier_eV": {"r²SCAN": 1.38, "HSE06": 1.42, "DD-PBE0": 1.46, "HISS": 1.67, "HSE06, relaxed": 1.42}, "barrier's_range_across_methods": {"eV": 0.29, "percent_of_their_mean": 20}, "zero-point_change_eV": -0.07, "rates": {"100 °C": {"prefactor_THz": 790.0, "log10_of_the_rate_per_second": {"r²SCAN": -3.8, "HSE06": -4.3, "DD-PBE0": -4.8, "HISS": -7.7, "HSE06, relaxed": -4.3}, "range_in_decades": 3.9, "H's_rate_over_D's": 3.6}, "250 °C": {"prefactor_THz": 270.0, "log10_of_the_rate_per_second": {"r²SCAN": 1.1, "HSE06": 0.7, "DD-PBE0": 0.4, "HISS": -1.7, "HSE06, relaxed": 0.8}, "range_in_decades": 2.8, "H's_rate_over_D's": 2.1}, "400 °C": {"prefactor_THz": 180.0, "log10_of_the_rate_per_second": {"r²SCAN": 3.9, "HSE06": 3.6, "DD-PBE0": 3.4, "HISS": 1.8, "HSE06, relaxed": 3.6}, "range_in_decades": 2.2, "H's_rate_over_D's": 1.7}}}, {"hop": "H moves among the metals", "saddles_on_the_way": 2, "H_moves_Å": [3.77], "film's_change": {"furthest_move": "In by 1.19 Å", "move_over_0.5_Å": "1 In, 1 Zn and 4 O", "bonds_broken": "4 In–O and 3 Zn–O", "bonds_made": "1 In–O and 2 Zn–O"}, "saddle": {"its_unstable_mode_moves_most": "H", "hydrogen": [{"nearest_O_Å": 2.386, "its_metals": "In at 1.81 Å (3 O)", "Bader_charge_e": -0.35}], "atoms_within_3.5_Å_of_the_moving_H_xyz": "H 0.00 0.00 0.00; In 0.55 1.73 -0.05; O 1.73 0.00 1.64; O -0.80 1.64 -1.70; In -1.89 -1.78 -0.01; Zn -0.67 -0.08 -2.62; O -1.18 -1.95 1.85; O 1.43 -2.47 -0.94; Zn -2.55 1.33 -1.00; In 0.82 -1.68 2.48; O -1.46 -1.80 -2.08; O -3.16 -0.15 0.03; O -2.00 1.35 2.20", "imaginary_wavenumber_cm⁻¹": 87}, "end": {"hydrogen_is": "H on metal", "hydrogen": [{"nearest_O_Å": 2.442, "its_metals": "In at 1.90 Å (4 O), In at 1.94 Å (4 O)", "Bader_charge_e": -0.45}]}, "end_over_the_start_eV": {"r²SCAN": 2.12, "HSE06": 2.16, "DD-PBE0": 2.18, "HISS": 2.31, "HSE06, relaxed": 2.16}, "barrier_eV": {"r²SCAN": 2.42, "HSE06": 2.5, "DD-PBE0": 2.52, "HISS": 2.71, "HSE06, relaxed": 2.48}, "barrier's_range_across_methods": {"eV": 0.29, "percent_of_their_mean": 11}, "zero-point_change_eV": -0.04, "rates": {"100 °C": {"prefactor_THz": 89.0, "log10_of_the_rate_per_second": {"r²SCAN": -18.8, "HSE06": -19.8, "DD-PBE0": -20.0, "HISS": -22.6, "HSE06, relaxed": -19.6}, "range_in_decades": 3.9, "H's_rate_over_D's": 1.2}, "250 °C": {"prefactor_THz": 80.0, "log10_of_the_rate_per_second": {"r²SCAN": -9.4, "HSE06": -10.2, "DD-PBE0": -10.3, "HISS": -12.2, "HSE06, relaxed": -10.0}, "range_in_decades": 2.8, "H's_rate_over_D's": 1.1}, "400 °C": {"prefactor_THz": 76.0, "log10_of_the_rate_per_second": {"r²SCAN": -4.2, "HSE06": -4.8, "DD-PBE0": -5.0, "HISS": -6.4, "HSE06, relaxed": -4.7}, "range_in_decades": 2.1, "H's_rate_over_D's": 1.1}}}]}], "note_on_the_runs": "A run of rough relaxations has up to four, with the time of all and the steps of the longest.", "run_times": ["rough r²SCAN relaxations of a search, in our DFT code, 9 runs (161 atoms): 248 to 735 s each on 8 vCPUs (AMD EPYC, Intel Xeon).", "rough r²SCAN bands, with their saddles and descents, in our DFT code, 24 runs (161 atoms): 185 to 2,115 s each on 8 vCPUs (AMD EPYC, Intel Xeon).", "r²SCAN saddle search and single point, in our DFT code, 3 runs (161 atoms): 179 to 225 s each on 8 vCPUs (AMD EPYC).", "single points in HSE06, DD-PBE0, HISS, with the search for lower states, in our DFT code (161 atoms): 40 s on one H100.", "HSE06 saddle search and single point, in our DFT code, 3 runs (161 atoms): 26 to 31 s each on one H200.", "r²SCAN relaxation and single point, in our DFT code, 3 runs (161 atoms): 143 to 146 s each on 8 vCPUs (AMD EPYC).", "single points in HSE06, DD-PBE0, HISS, with the search for lower states, in our DFT code, 5 runs (161 atoms): 37 to 49 s each on one H200.", "HSE06 relaxation and single point, in our DFT code, 3 runs (161 atoms): 20 to 21 s each on one H200.", "the whole cell's rough r²SCAN force constants, by finite differences, in our DFT code, 4 runs (161 atoms): 155 to 161 s each on one H200."]}